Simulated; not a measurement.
{"reaction": "Rh(Me-amd)(CO) + H2S → RhH(Me-amd)(SH)(CO)", "what": "Oxidative addition in the gas: the metal inserts into the S–H bond of H2S.", "abbreviations": {"Me-amd": "N,N'-dimethylacetamidinate, C4H9N2"}, "about": "One reaction of two uncharged molecules in the gas. The first is a precursor for atomic layer or chemical vapour deposition, a fragment of one or the product of its earlier exchanges, and the other a co-reactant, etchant, by-product or radical that it may meet. Such reactions run where doses overlap, and are only analogues of those on a surface. The reaction was listed by rule, so the same pair may react faster in another way, and its molecules may never have been made. Each is taken as a monomer, though some, such as BH3 and many of Al's, dimerise. Formulas show which atoms are joined, and no multiple bonds.", "method": {"program": "PySCF 2.15.1, in Gaussian basis sets with density fitting. Elements beyond Kr have scalar-relativistic core potentials, and lighter ones no relativity.", "search": "The learned potential OrbMol-v2 searched each molecule's shapes, conformers and spins. It sought the path from random guesses with the bonds half made, and by drawing the free molecules together, and followed each saddle down on both sides. Isomers of one complex are taken to interconvert freely.", "structures": "The lowest few forms of each molecule and the lowest path's saddles were relaxed in ωB97X-D3(BJ), in def2-TZVP with def2-SVP on C and H. So were that path's intermediates, and the reactants' complex and the deepest one where the potential binds them by over 34 kJ/mol, in one whole spin. That functional also gave the harmonic vibrations (by finite differences), the dipoles, the Mayer bond orders and the Hirshfeld charges, whose free atoms are spherical, spin-restricted Hartree–Fock ones.", "energies": "Single points on those structures in def2-TZVPD, with no counterpoise correction. ωB97M-V is the main method, and each molecule has the spin that is lowest in it. Open shells are unrestricted, and so is a singlet saddle, pair's complex or molecule with a partly filled d shell, where ωB97X-D3(BJ) finds that lower. Those states were tested for stability only in that functional, from which the others start. The d⁰ molecules of Cr, Ru and Os were tested too, unless a doubt says otherwise, but are taken as open shells only where all four functionals prefer that by 8 kJ/mol or more, since exact exchange favours it. Other singlet molecules are restricted and untested. r²SCAN has no exact exchange, and usually puts barriers too low. Spin–orbit coupling is left out, but for the levels of free O, OH and halogen atoms, which are from separate first-order PBE0 runs in our DFT code.", "thermal_terms": "Ideal gases at 1 bar, of rigid rotors with unscaled harmonic vibrations, each in one conformer. The entropy of modes under about 100 cm⁻¹ is damped by Grimme's formula. All the methods share these terms.", "rates": "Transition-state theory from the free reactants over each saddle, with Eckart's tunnelling. That is in series with their meeting, as hard spheres 5 Å across, and with the products' parting, by detailed balance with such a meeting (or for a single product, with its falling apart at kT/h). They're forward rates, in the limit of high pressure, with any complex in a steady state. An error of 10 kJ/mol changes one eightfold at 300 °C. The shared entropies' error can be tenfold too, and isn't in the spread."}, "known_errors": ["Against measurements on small molecules, ωB97M-V missed three of our five marks. Its reaction enthalpies are off by 7 kJ/mol on average (8%) in 27 cases with no transition metal, which passed, and by 20 (24%) in 14 with one, which missed. Its 16 rates of abstraction are off threefold on average, which passed. Its 12 other rates are off twentyfold, and their changes between like cases by 106%, which missed. The worst are its only two of transition metals: Ti(NMe2)4 with NH3 is ten million times too slow, for no known reason, and Fe(CO)4 with H2, which changes spin, 20,000 times too fast. Its 20 activation energies are off by 7 kJ/mol (42%), which missed. In that order CCSD(T), which lacks that Ti case, is off by 6%, 16%, elevenfold, eightfold and 21%. Four more cases have no calculated rate. Nearly all the rates are of silanes and germanes, and none is of Mo, W, Ru, Rh or Ir, nor of an exchange between centres, a silylation, an addition to an oxo or a transfer of O.", "In 47 random cases with a rate, most of them small, a separate search from other random starts gave one over ten times higher in 1 (2%), by 300,000 times, and over ten times lower in 2.", "DFT refines only the potential's lowest saddle for a stage, unless that fails. "], "molecules": {"Rh(Me-amd)(CO)": {"spin": "singlet", "charges_e": ["Rh +0.21"], "dipole_D": 3.71, "symmetry_number": 1}, "H2S": {"spin": "singlet", "reacting_bonds": ["S–H 1.34 Å, order 0.99"], "charges_e": ["S -0.13"], "dipole_D": 1.16, "symmetry_number": 2}, "RhH(Me-amd)(SH)(CO)": {"spin": "singlet", "reacting_bonds": ["Rh–S 2.28 Å, order 1.01", "Rh–H 1.49 Å, order 0.94"], "charges_e": ["Rh +0.36"], "dipole_D": 4.71, "symmetry_number": 1}}, "the_parted_bond_in_the_product": "S–H 2.93 Å, order 0.03", "reaction_enthalpy_at_298_K_kJ_mol": {"ωB97M-V": -117.0, "PW6B95-D3(BJ)": -116.2, "PBE0-D3(BJ)": -130.3, "r²SCAN-D4": -152.7, "range": "36.5 kJ/mol, 28% of their mean size", "signs": "agree"}, "of_which_zero_point_kJ_mol": 7.8, "reaction_entropy_at_298_K_J_mol_K": -155.2, "ωB97M-V_reaction_free_energy_at_1_bar_kJ_mol": {"100 °C": -58.7, "200 °C": -42.7, "300 °C": -26.9, "400 °C": -11.3}, "paths": [{"whole_spin": "singlet", "tries": 96, "path": "The lowest found. A lower one may exist.", "stages": [{"no_barrier": "On the potential the free reactants can fall together into an intermediate with both the old and the new bonds with no barrier. ωB97X-D3(BJ) single points at 20 places on that approach, from +4 to -113 kJ/mol over those molecules in their lowest spins, show none over 4 kJ/mol, though one between two of them wouldn't show, and that functional and basis tend to bind more than ωB97M-V does."}, {"saddle_between": "an intermediate with both the old and the new bonds and the product, by descents on the potential, whose saddle is like this one", "imaginary_mode_cm-1": "515i", "enthalpy_over_the_free_reactants_at_298_K_kJ_mol": {"ωB97M-V": -98.0, "PW6B95-D3(BJ)": -100.5, "PBE0-D3(BJ)": -115.7, "r²SCAN-D4": -135.4, "range": "37.4 kJ/mol, 33% of their mean size", "signs": "agree"}, "of_which_zero_point_kJ_mol": 3.2, "entropy_at_298_K_J_mol_K": -162.2, "parting": ["S–H 1.75 Å, order 0.40"], "forming": ["Rh–S 2.32 Å, order 0.76", "Rh–H 1.57 Å, order 0.65"], "charge_on_the_first_reactants_atoms_e": 0.11, "structure_Å": "Rh 0.00 0.00 0.00; C -2.22 1.75 -1.61; H -2.93 0.91 -1.64; H -2.81 2.68 -1.46; H -1.74 1.82 -2.60; N -1.28 1.54 -0.53; C -0.35 2.44 -0.22; C -0.32 3.84 -0.75; H 0.01 3.83 -1.80; H 0.36 4.48 -0.18; H -1.33 4.28 -0.73; N 0.57 1.90 0.58; C 1.81 2.55 0.92; H 2.43 2.80 0.04; H 2.40 1.88 1.56; H 1.64 3.48 1.49; C -0.81 -1.53 -0.67; O -1.29 -2.48 -1.08; S 1.81 -1.09 0.96; H 1.37 -0.47 -0.61; H 1.76 -2.34 0.46"}], "lowest_complexes_found": [{"what": "the reactants' complex", "enthalpy_over_the_free_reactants_at_298_K_kJ_mol": {"ωB97M-V": -118.3, "PW6B95-D3(BJ)": -118.5, "PBE0-D3(BJ)": -130.1, "r²SCAN-D4": -137.8, "range": "19.5 kJ/mol, 15% of their mean size", "signs": "agree"}, "entropy_at_298_K_J_mol_K": -147.2, "parting": ["S–H 1.35 Å, order 0.94"], "forming": ["Rh–S 2.29 Å, order 0.67", "Rh–H 2.98 Å, order 0.00"], "charge_on_the_first_reactants_atoms_e": -0.17}, {"what": "an intermediate with both the old and the new bonds", "enthalpy_over_the_free_reactants_at_298_K_kJ_mol": {"ωB97M-V": -96.6, "PW6B95-D3(BJ)": -100.0, "PBE0-D3(BJ)": -113.4, "r²SCAN-D4": -128.4, "range": "31.8 kJ/mol, 29% of their mean size", "signs": "agree"}, "entropy_at_298_K_J_mol_K": -157.9, "parting": ["S–H 1.49 Å, order 0.67"], "forming": ["Rh–S 2.37 Å, order 0.60", "Rh–H 1.73 Å, order 0.37"], "charge_on_the_first_reactants_atoms_e": 0.0}]}], "rates": {"°C": [100, 200, 300, 400], "log10_rate_constant_cm3_per_molecule_and_s": {"ωB97M-V": [-9.4, -9.3, -9.3, -9.3], "PW6B95-D3(BJ)": [-9.4, -9.3, -9.3, -9.3], "PBE0-D3(BJ)": [-9.4, -9.3, -9.3, -9.3], "r²SCAN-D4": [-9.4, -9.3, -9.3, -9.3], "range": [0.0, 0.0, 0.0, 0.0]}, "ωB97M-V_log10_chance_per_collision": [0.0, 0.0, 0.0, 0.0], "ωB97M-V_limited_at_300_°C_by": "the reactants' meeting, so this is only a ceiling, and the need to line up can make the real rate far lower", "ωB97M-V_tunnelling_factor_at_the_highest_saddle": [1.0, 1.0, 1.0, 1.0]}, "doubts": ["A single product has to lose its energy in collisions, so at a reactor's low pressure the rate can be far lower, or the product may fall apart in another way.", "Some of these results are doubtful; see the notes after them."], "notes_on_the_results": {"doubts": ["Its highest saddle lies below the free reactants in electronic energy, where transition-state theory overstates the rate."]}, "run_times": ["search over shapes, conformers and spins, with the learned potential OrbMol-v2, 3 runs (3 to 21 atoms): 6 to 146 s each on 4 vCPUs (AMD EPYC, Intel Xeon).", "ωB97X-D3(BJ) relaxations and vibrations, and single points in four functionals, in PySCF (18 atoms): 2,462 s on 8 vCPUs (AMD EPYC).", "ωB97X-D3(BJ) relaxations and vibrations, and single points in four functionals, in PySCF (3 atoms): 7 s on 4 vCPUs (Intel Xeon).", "ωB97X-D3(BJ) relaxations and vibrations, and single points in four functionals, in PySCF (21 atoms): 4,165 s on 16 vCPUs (AMD EPYC).", "search for a reaction's path, with the learned potential OrbMol-v2 (21 atoms): 785 s on 16 vCPUs (AMD EPYC).", "ωB97X-D3(BJ) single points along a path, in PySCF (21 atoms): 910 s on 16 vCPUs (AMD EPYC).", "ωB97X-D3(BJ) saddle search and vibrations, and single points in four functionals, in PySCF (21 atoms): 1,521 s on 16 vCPUs (AMD EPYC).", "ωB97X-D3(BJ) relaxation of a complex, its vibrations, and single points in four functionals, in PySCF, 2 runs (21 atoms): 2,246 to 3,211 s each on 16 vCPUs (AMD EPYC)."]}